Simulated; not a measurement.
{"formula": "CaAl4S7", "space_group": "Pmn2_1", "property": "orbital make-up of the electronic states", "method": {"name": "r²SCAN, with Löwdin's projections of the states", "program": "our DFT code", "known_error": "In our tests on 61 crystals, our DFT code and VASP agreed within 0.05 eV on a centre and 1 point on a share nine times in ten, but another choice of orbitals often changes a share by 10 to 60% of itself, and typically moves a centre by 0.1 eV, or by 0.3 for an early metal's d and 0.7 for a metal's p."}, "notes": ["Our DFT code projects the states on free atoms' orbitals, made orthogonal by Löwdin's method, and our own script averages over energy, so counts and shares are approximate.", "A shell's centre is the mean energy of the middle 80% of its filled states, over all its element's atoms, and its marks are the means around their 10% and 90% points. Its count includes its share of the bonds, so a formally empty shell has one too.", "Energies are from the valence-band top, and states are counted down to −17 eV. A shell may have gaps between its marks, so its centre is a mean and needn't be a level. Weight in a distant band can pull a mark far out, and the centre too.", "The shares of the highest filled and the lowest empty state are means over any states that are degenerate with them. Those within 0.3 eV can differ, since a flatter band nearby can outweigh that state.", "The rest of the states lies in shells that aren't named, such as most elements' outer s, or in no orbital, as between the atoms. Most metals' empty p shells aren't projected on, so their neighbours' counts and shares take in part of that weight.", "The empty d shell of Ca is projected on for the shares, and not for the counts.", "The d shell of Ca is wide enough to take in part of the neighbours' states, so its weight in the filled states can be too high.", "The remaining notes are on the crystal's structure and ground state.", "The gap in r²SCAN is typically 20 to 30% too narrow, by our tests."], "structure": {"cell": {"a": 15.119, "b": 6.263, "c": 6.065}, "sites": [["Ca", "2a", 0, 0.0793, 0], ["Al", "4b", 0.1203, 0.6522, 0.2228], ["Al", "4b", 0.2493, 0.8352, 0.7341], ["S", "2a", 0, 0.812, 0.3603], ["S", "4b", 0.1184, 0.7286, 0.8612], ["S", "4b", 0.1191, 0.3064, 0.3114], ["S", "4b", 0.2448, 0.8176, 0.3543]], "relaxed_in": "r²SCAN", "starting_structure": "a guess, made by putting other elements into another crystal's structure, and relaxing or resizing it with learned potentials"}, "values": {"filled_shells": {"Al 3p": {"electrons_per_atom": 1.6, "centre_eV": null, "lower_mark_eV": null, "upper_mark_eV": -1.4}, "S 3p": {"electrons_per_atom": 4.8, "centre_eV": -1.79, "lower_mark_eV": -4.4, "upper_mark_eV": -0.3}}, "shares_within_0.3_eV_of_the_valence_band_top_percent": {"S 3p": 92, "Ca 3d": 3, "Al 3p": 2, "the rest": 3}, "shares_within_0.3_eV_of_the_conduction_band_bottom_percent": {"Ca 3d": 36, "Al 3p": 23, "S 3p": 9, "the rest": 32}, "shares_of_the_highest_filled_state_percent": {"S 3p": 91, "Ca 3d": 4, "Al 3p": 1, "the rest": 3}, "shares_of_the_lowest_empty_state_percent": {"Ca 3d": 36, "Al 3p": 18, "S 3p": 9, "the rest": 37}}, "ground_state": {"method": "r²SCAN", "program": "our DFT code", "energy_above_hull_meV_per_atom": 53, "magnetic_order": "none"}, "notes_on_the_results": {"notes": ["Part of Al 3p lies far down, among the s bands, which pull its lower mark down to −12.2 eV, and can pull its centre too, which comes out at −5.81 eV, so neither is given as a value."]}, "run_times": {"this_property": ["Our DFT code, r²SCAN single point with density of states, 2 runs (24 atoms, 48 k-points, 324-point k-mesh for the density of states): 56 to 73 s each on 16 vCPUs (AMD EPYC).", "Of these, the runs added for the analysis of the shells (methods run: r²SCAN) used 19 vCPU-minutes.", "Of these, the runs added for the analysis of the band edges (methods run: r²SCAN) used 15 vCPU-minutes.", "A calculation may also rest on runs that weren't added for it."]}}